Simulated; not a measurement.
{"series": "Wet etching by F⁻ with NH₄⁺, with 3 further water molecules: Si(OSiH₃)₂R–OSiH₃", "what_changes": "the group R on the centre", "about": "These values are gathered from the members' own records, and the series may have further members that aren't given here. A pair of members is compared in the methods that have both. The methods disagree on it if two put it in opposite orders, each by more than any stated margin, and it's otherwise too close to tell if one is within that margin. Signs are counted likewise. A percentage is null where the mean size is within the margin. Agreement between methods doesn't show that they're right.", "quantities": [{"quantity": "the free-energy barrier at 25 °C, in kJ/mol, as the largest rise from the separate reactants, their complex or an intermediate", "methods_and_checks": ["Each cluster is a free molecule, whose name gives the bond that breaks after a dash, or as atoms 1 and 2 of its SMILES, and one step's rate isn't a film's etch rate. The functionals' values are def2-TZVPD single points by PySCF 2.15.1, in SMD water unless another continuum is named, on B3LYP-D4's structures, which a learned potential proposed, and with B3LYP-D4's vibrations. Any CCSD(T) is Psi4 1.11's DLPNO, with MP2's correction to the basis limit and ωB97M-V's solvation. The separate reactants are the cluster alone, and the etchant with its waters, each at 1 mol/L but for water, which is pure. Every method's barrier is along the path whose top is the lowest found by ωB97M-V, though it may start from a minimum beside that path, and every method's highest free energy is on that same path, which needn't be the lowest by the other methods. These calculations missed their check against measurements. ωB97M-V's barriers are 13 kJ/mol (17%) off on average for molecules in water, and order 49 of 53 clearly different pairs rightly, but its differences are about as far off as the measured ones are large. Against films' etch rates it's 27 kJ/mol (30%) off for Si, Ge and their compounds, and 44 (54%) too low for metals' oxides. It orders only 24 of 35 clear pairs of films rightly, and wrongly makes nitride faster than silica in dilute HF, and Ge slower than Si in H₂O₂.", "The etchant's parts start together, and the cost of bringing them together from a dilute bath is left out."], "members": [{"member": "Si(OSiH₃)₂(OH)–OSiH₃", "note": "Associative. Its zero leaves out the coming together of F⁻ and NH₄⁺ from a dilute bath, whose free energy is −6 kJ/mol by ωB97M-V at 1 mol/L, from three waters round each.", "ωB97M-V": 82.2, "PBE0-D3(BJ)": 80.2, "r²SCAN-D4": 74.0, "LC-ωPBE-D3(BJ)": 88.5, "ωB97M-V in C-PCM": 74.7}, {"member": "Si(OSiH₃)₂F–OSiH₃", "note": "Associative. Its zero leaves out the coming together of F⁻ and NH₄⁺ from a dilute bath, whose free energy is −6 kJ/mol by ωB97M-V at 1 mol/L, from three waters round each.", "ωB97M-V": 82.6, "PBE0-D3(BJ)": 85.4, "r²SCAN-D4": 66.4, "LC-ωPBE-D3(BJ)": 84.3, "ωB97M-V in C-PCM": 82.7}, {"member": "Si(OSiH₃)₂(CH₃)–OSiH₃", "note": "Associative. Its zero leaves out the coming together of F⁻ and NH₄⁺ from a dilute bath, whose free energy is −6 kJ/mol by ωB97M-V at 1 mol/L, from three waters round each.", "ωB97M-V": 87.9, "PBE0-D3(BJ)": 89.3, "r²SCAN-D4": 83.3, "LC-ωPBE-D3(BJ)": 95.0, "ωB97M-V in C-PCM": 87.2}], "agreement": {"margin": 4.0, "all methods": {"on_each_member's_sign": {"agree": 3, "disagree": 0}, "on_each_pair's_order": {"agree": 1, "disagree": 1, "too_close_to_tell": 1}}, "PBE0-D3(BJ) against ωB97M-V": {"on_each_member's_sign": {"agree": 3, "disagree": 0}, "on_each_pair's_order": {"agree": 1, "disagree": 0, "too_close_to_tell": 2}, "mean_difference": 0.733, "mean_absolute_difference_as_percent_of_the_mean_size": 2.5, "mean_absolute_difference_in_changes_between_members_as_percent_of_their_mean_size": null}, "r²SCAN-D4 against ωB97M-V": {"on_each_member's_sign": {"agree": 3, "disagree": 0}, "on_each_pair's_order": {"agree": 2, "disagree": 0, "too_close_to_tell": 1}, "mean_difference": -9.67, "mean_absolute_difference_as_percent_of_the_mean_size": 11.5, "mean_absolute_difference_in_changes_between_members_as_percent_of_their_mean_size": null}, "LC-ωPBE-D3(BJ) against ωB97M-V": {"on_each_member's_sign": {"agree": 3, "disagree": 0}, "on_each_pair's_order": {"agree": 2, "disagree": 0, "too_close_to_tell": 1}, "mean_difference": 5.03, "mean_absolute_difference_as_percent_of_the_mean_size": 6.0, "mean_absolute_difference_in_changes_between_members_as_percent_of_their_mean_size": null}, "ωB97M-V in C-PCM against ωB97M-V": {"on_each_member's_sign": {"agree": 3, "disagree": 0}, "on_each_pair's_order": {"agree": 2, "disagree": 0, "too_close_to_tell": 1}, "mean_difference": -2.7, "mean_absolute_difference_as_percent_of_the_mean_size": 3.3, "mean_absolute_difference_in_changes_between_members_as_percent_of_their_mean_size": null}}}, {"quantity": "the path's highest free energy above the separate reactants at 25 °C, in kJ/mol", "methods_and_checks": ["Each cluster is a free molecule, whose name gives the bond that breaks after a dash, or as atoms 1 and 2 of its SMILES, and one step's rate isn't a film's etch rate. The functionals' values are def2-TZVPD single points by PySCF 2.15.1, in SMD water unless another continuum is named, on B3LYP-D4's structures, which a learned potential proposed, and with B3LYP-D4's vibrations. Any CCSD(T) is Psi4 1.11's DLPNO, with MP2's correction to the basis limit and ωB97M-V's solvation. The separate reactants are the cluster alone, and the etchant with its waters, each at 1 mol/L but for water, which is pure. Every method's barrier is along the path whose top is the lowest found by ωB97M-V, though it may start from a minimum beside that path, and every method's highest free energy is on that same path, which needn't be the lowest by the other methods. These calculations missed their check against measurements. ωB97M-V's barriers are 13 kJ/mol (17%) off on average for molecules in water, and order 49 of 53 clearly different pairs rightly, but its differences are about as far off as the measured ones are large. Against films' etch rates it's 27 kJ/mol (30%) off for Si, Ge and their compounds, and 44 (54%) too low for metals' oxides. It orders only 24 of 35 clear pairs of films rightly, and wrongly makes nitride faster than silica in dilute HF, and Ge slower than Si in H₂O₂.", "The etchant's parts start together, and the cost of bringing them together from a dilute bath is left out."], "members": [{"member": "Si(OSiH₃)₂(OH)–OSiH₃", "ωB97M-V": 82.2, "PBE0-D3(BJ)": 80.2, "r²SCAN-D4": 74.0, "LC-ωPBE-D3(BJ)": 88.5, "ωB97M-V in C-PCM": 74.7}, {"member": "Si(OSiH₃)₂F–OSiH₃", "ωB97M-V": 82.6, "PBE0-D3(BJ)": 85.4, "r²SCAN-D4": 66.4, "LC-ωPBE-D3(BJ)": 84.3, "ωB97M-V in C-PCM": 82.7}, {"member": "Si(OSiH₃)₂(CH₃)–OSiH₃", "ωB97M-V": 87.9, "PBE0-D3(BJ)": 89.3, "r²SCAN-D4": 83.3, "LC-ωPBE-D3(BJ)": 95.0, "ωB97M-V in C-PCM": 87.2}], "agreement": {"margin": 4.0, "all methods": {"on_each_member's_sign": {"agree": 3, "disagree": 0}, "on_each_pair's_order": {"agree": 1, "disagree": 1, "too_close_to_tell": 1}}, "PBE0-D3(BJ) against ωB97M-V": {"on_each_member's_sign": {"agree": 3, "disagree": 0}, "on_each_pair's_order": {"agree": 1, "disagree": 0, "too_close_to_tell": 2}, "mean_difference": 0.733, "mean_absolute_difference_as_percent_of_the_mean_size": 2.5, "mean_absolute_difference_in_changes_between_members_as_percent_of_their_mean_size": null}, "r²SCAN-D4 against ωB97M-V": {"on_each_member's_sign": {"agree": 3, "disagree": 0}, "on_each_pair's_order": {"agree": 2, "disagree": 0, "too_close_to_tell": 1}, "mean_difference": -9.67, "mean_absolute_difference_as_percent_of_the_mean_size": 11.5, "mean_absolute_difference_in_changes_between_members_as_percent_of_their_mean_size": null}, "LC-ωPBE-D3(BJ) against ωB97M-V": {"on_each_member's_sign": {"agree": 3, "disagree": 0}, "on_each_pair's_order": {"agree": 2, "disagree": 0, "too_close_to_tell": 1}, "mean_difference": 5.03, "mean_absolute_difference_as_percent_of_the_mean_size": 6.0, "mean_absolute_difference_in_changes_between_members_as_percent_of_their_mean_size": null}, "ωB97M-V in C-PCM against ωB97M-V": {"on_each_member's_sign": {"agree": 3, "disagree": 0}, "on_each_pair's_order": {"agree": 2, "disagree": 0, "too_close_to_tell": 1}, "mean_difference": -2.7, "mean_absolute_difference_as_percent_of_the_mean_size": 3.3, "mean_absolute_difference_in_changes_between_members_as_percent_of_their_mean_size": null}}}]}